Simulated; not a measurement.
{"material": "P6/mmm NbB₂(10-11) on I-42d AgGaS₂(101)", "family": "metals on semiconductors and insulators", "design": {"substrate": "AgGaS2", "film": "NbB2", "fit": 1}, "method": "One abrupt interface between two stoichiometric slabs in vacuum, at 0 K, with the film strained to the substrate. Indices are on the axes of each space group's standard setting. Each crystal was relaxed beforehand in r²SCAN+rVV10 in VASP. The learned potential PET-MAD ranked its faces and endings, and with D3 chose the arrangement, and but for magnetic metals and some other magnets set the film's thinning and inner displacements and each slab's far face, which DFT holds as they are. r²SCAN+rVV10 in our DFT code (PAW, 480 eV, dipole correction) relaxed up to 6 Å on each side of the interface, and the same atoms of each slab alone, for up to three pairs of endings. The values are those of the pair with the highest work of separation less the cost of its two cuts, which is the potential's less what the bare slabs gain in DFT. Band edges are those of the unstrained bulk crystals in HSE06, plus any spin–orbit shift from r²SCAN in VASP, lined up by the atoms' potentials in each slab's middle, and followed to the interface along any field there.", "check_against_measurements": {"summary": "The barriers were compared with published measurements on 249 pairs, whatever face was measured and with a pair's two barriers related by its measured gap, and were 0.45 eV off for electrons and 0.53 for holes (root mean square), with the largest misses on wide gaps. Their differences between two substrates under one metal beat predicting none, though for electrons only narrowly without the gaps of over 5 eV, but those between two metals on one substrate didn't: they were 0.44 eV off against 0.38, though 70% of those measured at 0.2 eV or more had the right sign. The works were compared with those of 62 pairs, mostly from liquid drops on ceramics or glass and then raised by 28% (the median by which the solid metals' calculated surface energies exceed their liquids' measured surface tensions), and were 0.76 J/m² too high on average, most of all on nitrides, SiC and diamond, and their differences were worse than predicting none (1.04 against 0.54 J/m²). The dipole is unchecked. Where two metals' barriers were calculated to differ by 0.65 eV or more, the measured difference was typically a third of that, so a ranking of metals is the calculation's, and may not hold in real contacts. The 25 electron barriers that were calculated at 0.6 eV or less, with 1.5 eV or more for holes, were 0.5 eV too low on average. About a fifth of the library was added after this comparison: most of its magnets, ordered alloys and semimetals, every crystal of over 24 atoms, and those with Pr, Nd or a noble gas. Eleven electron barriers with those metals, seven of them Cr's, were then 0.77 eV off, or 0.43 without Cr on BN, which was 2.2 eV too low. Three more were stopped unfinished.", "properties": {"electron barrier": {"bar": "missed, with an error in a change of substrate of 0.63 eV, against a bar of 0.40 and 1.31 for predicting no change", "least_change_taken_as_resolved": "0.65 eV"}, "hole barrier": {"bar": "missed, with an error in a change of substrate of 0.80 eV, against a bar of 0.40 and 1.71 for predicting no change", "least_change_taken_as_resolved": "0.8 eV"}}, "failed": {"a barrier's change between two metals on one substrate": "an error of 0.44 eV, against a bar of 0.40 and 0.38 for predicting no change", "work of separation": "an error in a change of 1.04 J/m², against a bar of 0.45 and 0.54 for predicting no change"}}, "known_limit": "Against measurements of liquid metals on crystals with a gap, this method's works of separation did worse than predicting no change. They are those of ideal, clean faces, and can be many times the measured ones, above all on diamond, SiC and nitrides. Our DFT code often warns that a k-mesh, which is shifted off Γ, lacks the crystal's symmetry. For 107 bulk crystals with that warning, the HSE06 gaps were within 0.1 eV of VASP's. Its effect on the slabs is untested.", "warnings": ["Nothing tests how far the two crystals would react in time, or whether this interface could be grown. Other faces, endings or oxygen contents can give very different values."], "caution": "Some of these results are doubtful; see the notes after them.", "substrate": {"formula": "AgGaS2", "space_group": "I-42d", "lattice_lengths_A": [5.735, 5.735, 10.313], "face": "(101)", "cells_in_the_ending": 1, "outer_planes_before_relaxing": "Ag, S at 0.6 Å, Ag at 1.3 Å, S at 2.1 Å", "on_the_relaxed_bare_face": "each element's outermost atom lies at a depth of 0.0 Å for S, 0.4 Å for Ag and 2.0 Å for Ga", "hse06_gap_eV": 2.27, "r2scan_rvv10_gap_without_spin_orbit_coupling_eV": 1.56, "spin_orbit_coupling_included": true, "bare_ionisation_energy_eV": 6.22, "bare_electron_affinity_eV": 3.95}, "film": {"formula": "NbB2", "space_group": "P6/mmm", "lattice_lengths_A": [3.098, 3.098, 3.32], "face": "(10-11)", "cells_in_the_ending": 1, "outer_planes_before_relaxing": "B, Nb at 0.3 Å, B at 0.7 Å, B at 2.1 Å", "on_the_relaxed_bare_face": "each element's outermost atom lies at a depth of 0.0 Å for B and 0.4 Å for Nb", "note": "The lattice lengths are the unstrained crystal's, and the bare levels the strained film's.", "bare_work_function_eV": 4.43}, "fit": "5 cells of NbB₂(10-11) on 2 of AgGaS₂(101), with [1-10-1] along [11-1], in 67.7 Å² and 170 atoms; the film is strained by +4.3% and −1.9% in the plane and −0.1% along its normal", "values": {"electron_barrier_eV": 0.49, "hole_barrier_eV": 1.78, "work_of_separation_J_per_m2": 1.36, "shortest_distance_across_A": 1.89, "interface_dipole_eV": -0.01}, "standard_errors": {}, "definitions": {"electron_barrier_eV": "The substrate's conduction edge less the Fermi level.", "hole_barrier_eV": "The Fermi level less the substrate's valence edge.", "work_of_separation_J_per_m2": "The energy to part the interface into two relaxed slabs, with the film still strained.", "shortest_distance_across_A": "The shortest distance between an atom of the substrate and one of the film.", "interface_dipole_eV": "How far joining raises the film's levels against the substrate's, from where a common vacuum level puts them."}, "search": ["the learned potential PET-MAD, with D3's dispersion, relaxed 32 placings of 2 pairs of endings, and has a work of separation of 1.55 J/m² for this one", "AgGaS₂ ends, before relaxing and in one cell of its face, in Ag, S at 0.6 Å, Ag at 1.3 Å, S at 2.1 Å", "NbB₂ ends, before relaxing and in one cell of its face, in B, Nb at 0.3 Å, B at 0.7 Å, B at 2.1 Å"], "other_endings": ["in the same DFT with AgGaS₂ ending in S, Ga at 0.4 Å, S at 1.1 Å, Ga at 1.7 Å, which ranks 0.09 J/m² behind: electron barrier 0.65 eV, hole barrier 1.62 eV, dipole −0.52 eV and work of separation 1.27 J/m², with a bare ionisation energy of 6.56 eV for AgGaS₂ and B–S nearest across (its joined cell's furthest atom, of Ga, moved 1.01 Å; less sure, for the start of a reaction or of mixing)"], "bonding": "shortest distance across 1.89 Å (B–S, the film's atom first); contacts within 1.17 times their covalent radii and 0.7 Å of both atoms' shortest: B–S 1.5 per nm² at 1.89 Å, B–Ag 5.9 per nm² at 2.19–2.35 Å, Nb–S 1.5 per nm² at 2.72 Å, Nb–Ag 5.9 per nm² at 2.85–3.03 Å", "structure": {"cell_A": [[-2.867, 5.9, 0.0], [-8.602, -5.9, 0.0], [0.0, 0.0, 50.4]], "symbols": "S Ga S Ga S Ag S Ag S Ga S Ga S Ag S Ag S Ga S Ga S Ag S Ag S Ga S Ga S Ag S Ag S Ga S Ga S Ag S Ag S Ga S Ga S Ag S Ag S Ga S Ga S Ag S Ag S Ga S Ga S Ag S Ag S Ga S Ga S Ag S Ag S Ga S Ga S Ag S Ag B Nb B B Nb B B Nb B B Nb B B Nb B B Nb B B Nb B B Nb B B Nb B B Nb B B Nb B B Nb B B Nb B B Nb B B Nb B B Nb B B Nb B B Nb B B Nb B B Nb B B Nb B B Nb B B Nb B B Nb B B Nb B B Nb B B Nb B B Nb B B Nb B B Nb B", "substrate_atoms": 80, "positions_from_the_learned_potential_A": [[-9.95, -2.49, 6.91], [-8.94, -0.84, 7.92], [-4.15, 1.16, 7.71], [-2.86, 2.86, 8.48], [-7.05, -1.19, 9.04], [-8.48, -5.08, 9.75], [-1.68, 2.48, 10.42], [-8.61, -1.61, 11.01], [-4.3, 0.33, 11.87], [-2.87, 2.05, 12.3], [-6.95, -2.03, 12.93], [-2.87, 5.69, 13.56], [-1.43, 1.51, 13.99], [-8.6, -2.46, 14.81], [-10.25, -0.64, 15.43], [-2.87, 1.19, 16.06], [-7.17, -2.78, 16.88], [-2.87, 4.83, 17.31], [-1.22, 0.76, 17.94], [-8.6, -3.32, 18.57], [-10.04, -1.6, 19.0], [-2.87, 0.33, 19.82], [-4.52, 2.15, 20.45], [-2.87, 3.97, 21.07], [-1.43, 0.0, 21.89], [-8.6, -4.18, 22.33], [-9.82, -2.36, 22.95], [-8.6, -0.53, 23.58], [-4.3, 1.18, 24.02], [-2.87, 3.11, 24.83], [-7.39, -0.96, 25.46], [-8.48, -5.16, 26.11], [-1.39, 2.63, 26.96], [-8.62, -1.48, 27.29], [-4.14, 0.35, 28.11], [-2.92, 2.24, 28.6], [-7.02, -1.95, 28.85], [-5.16, -0.51, 30.34], [-2.52, 1.55, 30.95], [-8.34, -0.86, 30.62], [-4.22, -2.49, 6.91], [-3.21, -0.84, 7.92], [-7.01, -4.74, 7.71], [-5.73, -3.04, 8.48], [-4.18, 4.71, 9.04], [-5.61, 0.82, 9.75], [-7.41, 2.48, 10.42], [-2.87, -1.61, 11.01], [-10.04, 0.33, 11.87], [-5.73, -3.85, 12.3], [-4.08, 3.87, 12.93], [-5.73, -0.21, 13.56], [-7.17, 1.51, 13.99], [-5.73, 3.44, 14.81], [-4.52, -0.64, 15.43], [-8.6, 1.19, 16.06], [-4.3, 3.12, 16.88], [-5.73, -1.07, 17.31], [-6.95, 0.76, 17.94], [-5.73, 2.58, 18.57], [-4.3, -1.6, 19.0], [-8.6, 0.33, 19.82], [-7.39, -3.75, 20.45], [-5.73, -1.93, 21.07], [-7.17, 0.0, 21.89], [-5.73, 1.72, 22.33], [-4.08, -2.36, 22.95], [-2.87, -0.53, 23.58], [-7.17, -4.72, 24.02], [-5.73, -2.79, 24.83], [-1.65, -0.96, 25.46], [-5.64, 0.78, 26.11], [-7.08, 2.75, 26.82], [-2.85, -1.38, 27.32], [-9.82, 0.33, 28.12], [-5.62, -3.71, 28.51], [-4.01, 4.23, 28.86], [-11.02, 0.22, 30.47], [-7.26, 1.68, 30.3], [-5.51, 3.32, 30.49], [-7.79, -4.05, 43.49], [-5.77, -2.91, 43.11], [-9.44, 0.65, 43.07], [-9.81, -0.42, 41.48], [-7.76, -3.95, 41.11], [-2.83, 5.52, 40.78], [-6.07, -3.83, 39.39], [-9.75, -0.26, 39.04], [-7.68, -3.76, 38.69], [-8.06, -4.85, 37.31], [-6.0, -3.63, 36.96], [-9.68, -0.06, 36.62], [-7.17, -2.33, 35.23], [-7.99, -4.66, 34.88], [-5.93, -3.47, 34.52], [-9.17, 1.39, 33.03], [-7.08, -2.16, 32.91], [-7.93, -4.46, 32.47], [-4.92, 4.21, 43.49], [-2.91, 5.35, 43.11], [-3.71, 3.01, 43.07], [-4.08, 1.94, 41.48], [-4.89, 4.31, 41.11], [-5.7, 1.98, 40.78], [-3.21, 4.43, 39.39], [-4.01, 2.1, 39.04], [-4.82, 4.5, 38.69], [-5.2, 3.41, 37.31], [-3.13, 4.63, 36.96], [-3.94, 2.3, 36.61], [-1.45, 0.04, 35.22], [-5.12, 3.6, 34.89], [-3.06, 4.79, 34.55], [-3.43, 3.77, 33.04], [-1.36, 0.2, 32.87], [-5.05, 3.81, 32.55], [-7.79, 0.67, 43.49], [-5.77, 1.81, 43.11], [-6.57, -0.53, 43.07], [-6.94, -1.6, 41.48], [-7.76, 0.77, 41.11], [-8.57, -1.56, 40.78], [-6.07, 0.89, 39.39], [-6.88, -1.44, 39.04], [-7.68, 0.96, 38.69], [-8.06, -0.13, 37.31], [-6.0, 1.1, 36.96], [-6.81, -1.24, 36.61], [-7.18, 2.4, 35.21], [-7.99, 0.06, 34.92], [-5.95, 1.27, 34.52], [-6.31, 0.2, 33.06], [-7.11, 2.54, 32.81], [-7.96, 0.21, 32.56], [-2.05, 3.03, 43.49], [-8.64, -1.73, 43.11], [-9.44, -4.07, 43.07], [-1.21, 0.76, 41.48], [-2.02, 3.13, 41.11], [-2.83, 0.8, 40.78], [-8.94, -2.65, 39.39], [-1.15, 0.92, 39.04], [-1.95, 3.32, 38.69], [-2.33, 2.23, 37.31], [-8.87, -2.45, 36.96], [-1.08, 1.12, 36.61], [-10.05, -1.15, 35.24], [-2.25, 2.42, 34.87], [-8.8, -2.29, 34.53], [-9.15, -3.31, 33.02], [-9.97, -0.97, 32.94], [-2.16, 2.72, 32.4], [-4.92, -0.51, 43.49], [-2.91, 0.63, 43.11], [-3.71, -1.71, 43.07], [-4.08, -2.78, 41.48], [-4.89, -0.41, 41.11], [-5.7, -2.74, 40.78], [-3.21, -0.29, 39.39], [-4.01, -2.62, 39.04], [-4.82, -0.22, 38.69], [-5.2, -1.31, 37.31], [-3.13, -0.09, 36.96], [-3.94, -2.42, 36.61], [-4.31, 1.22, 35.21], [-5.12, -1.11, 34.88], [-3.07, 0.09, 34.53], [-3.43, -0.98, 33.07], [-4.23, 1.36, 32.86], [-5.07, -0.94, 32.5]], "relaxed_positions_A": [[-9.95, -2.49, 6.91], [-8.94, -0.84, 7.92], [-4.15, 1.16, 7.71], [-2.86, 2.86, 8.48], [-7.05, -1.19, 9.04], [-8.48, -5.08, 9.75], [-1.68, 2.48, 10.42], [-8.61, -1.61, 11.01], [-4.3, 0.33, 11.87], [-2.87, 2.05, 12.3], [-6.95, -2.03, 12.93], [-2.87, 5.69, 13.56], [-1.43, 1.51, 13.99], [-8.6, -2.46, 14.81], [-10.25, -0.64, 15.43], [-2.87, 1.19, 16.06], [-7.17, -2.78, 16.88], [-2.87, 4.83, 17.31], [-1.22, 0.76, 17.94], [-8.6, -3.32, 18.57], [-10.04, -1.6, 19.0], [-2.87, 0.33, 19.82], [-4.52, 2.15, 20.45], [-2.87, 3.97, 21.07], [-1.43, 0.0, 21.89], [-8.6, -4.18, 22.33], [-9.82, -2.36, 22.95], [-8.6, -0.53, 23.58], [-4.3, 1.18, 24.02], [-2.87, 3.11, 24.83], [-7.39, -0.96, 25.46], [-8.49, -5.15, 26.12], [-1.4, 2.65, 26.92], [-8.64, -1.45, 27.29], [-4.12, 0.34, 28.11], [-2.88, 2.23, 28.62], [-7.03, -1.92, 28.82], [-5.21, -0.38, 30.35], [-2.51, 1.54, 30.95], [-8.3, -0.88, 30.65], [-4.22, -2.49, 6.91], [-3.21, -0.84, 7.92], [-7.01, -4.74, 7.71], [-5.73, -3.04, 8.48], [-4.18, 4.71, 9.04], [-5.61, 0.82, 9.75], [-7.41, 2.48, 10.42], [-2.87, -1.61, 11.01], [-10.04, 0.33, 11.87], [-5.73, -3.85, 12.3], [-4.08, 3.87, 12.93], [-5.73, -0.21, 13.56], [-7.17, 1.51, 13.99], [-5.73, 3.44, 14.81], [-4.52, -0.64, 15.43], [-8.6, 1.19, 16.06], [-4.3, 3.12, 16.88], [-5.73, -1.07, 17.31], [-6.95, 0.76, 17.94], [-5.73, 2.58, 18.57], [-4.3, -1.6, 19.0], [-8.6, 0.33, 19.82], [-7.39, -3.75, 20.45], [-5.73, -1.93, 21.07], [-7.17, 0.0, 21.89], [-5.73, 1.72, 22.33], [-4.08, -2.36, 22.95], [-2.87, -0.53, 23.58], [-7.17, -4.72, 24.02], [-5.73, -2.79, 24.83], [-1.65, -0.96, 25.46], [-5.63, 0.77, 26.14], [-7.08, 2.76, 26.8], [-2.84, -1.41, 27.35], [-9.84, 0.34, 28.09], [-5.66, -3.69, 28.48], [-4.03, 4.2, 28.9], [-11.0, 0.21, 30.5], [-7.36, 1.68, 30.28], [-5.43, 3.1, 30.53], [-7.75, -4.04, 43.52], [-5.74, -2.89, 43.14], [-9.4, 0.67, 43.11], [-9.77, -0.4, 41.51], [-7.72, -3.93, 41.14], [-2.8, 5.54, 40.81], [-6.04, -3.81, 39.42], [-9.71, -0.24, 39.07], [-7.65, -3.74, 38.73], [-8.03, -4.83, 37.34], [-5.97, -3.62, 37.01], [-9.65, -0.06, 36.66], [-7.17, -2.34, 35.26], [-7.99, -4.69, 34.92], [-5.92, -3.49, 34.57], [-9.18, 1.37, 33.07], [-7.09, -2.2, 32.95], [-7.93, -4.47, 32.51], [-4.88, 4.23, 43.52], [-2.87, 5.37, 43.14], [-3.67, 3.03, 43.11], [-4.04, 1.96, 41.51], [-4.86, 4.33, 41.14], [-5.66, 2.0, 40.81], [-3.17, 4.45, 39.42], [-3.98, 2.12, 39.07], [-4.78, 4.52, 38.73], [-5.16, 3.43, 37.34], [-3.11, 4.63, 37.01], [-3.91, 2.3, 36.64], [-1.44, 0.02, 35.25], [-5.12, 3.57, 34.92], [-3.06, 4.78, 34.56], [-3.42, 3.75, 33.05], [-1.38, 0.19, 32.9], [-5.05, 3.8, 32.57], [-7.75, 0.69, 43.52], [-5.74, 1.83, 43.14], [-6.54, -0.51, 43.11], [-6.91, -1.58, 41.51], [-7.72, 0.79, 41.14], [-8.53, -1.54, 40.81], [-6.04, 0.91, 39.42], [-6.85, -1.42, 39.07], [-7.65, 0.98, 38.73], [-8.03, -0.11, 37.34], [-5.97, 1.1, 37.01], [-6.78, -1.24, 36.65], [-7.17, 2.38, 35.26], [-7.98, 0.03, 34.98], [-5.93, 1.25, 34.56], [-6.31, 0.18, 33.07], [-7.13, 2.5, 32.86], [-7.96, 0.2, 32.61], [-2.02, 3.05, 43.52], [-8.6, -1.71, 43.14], [-9.4, -4.05, 43.11], [-1.17, 0.78, 41.51], [-1.99, 3.15, 41.14], [-2.8, 0.82, 40.81], [-8.9, -2.63, 39.42], [-1.11, 0.94, 39.07], [-1.91, 3.34, 38.73], [-2.29, 2.25, 37.34], [-8.84, -2.45, 37.0], [-1.05, 1.13, 36.64], [-10.04, -1.16, 35.26], [-2.25, 2.41, 34.91], [-8.79, -2.31, 34.57], [-9.15, -3.33, 33.04], [-9.95, -1.01, 32.96], [-2.16, 2.7, 32.4], [-4.88, -0.49, 43.52], [-2.87, 0.65, 43.14], [-3.67, -1.69, 43.11], [-4.04, -2.76, 41.51], [-4.86, -0.39, 41.14], [-5.66, -2.72, 40.81], [-3.17, -0.27, 39.42], [-3.98, -2.6, 39.07], [-4.78, -0.2, 38.73], [-5.16, -1.29, 37.34], [-3.11, -0.09, 36.99], [-3.92, -2.42, 36.65], [-4.31, 1.2, 35.25], [-5.11, -1.14, 34.9], [-3.06, 0.07, 34.56], [-3.44, -1.02, 33.06], [-4.22, 1.33, 32.9], [-5.08, -0.96, 32.51]], "largest_force_eV_per_A": 0.05}, "notes_on_the_results": {"warnings": ["The joined cell has rearranged, moving an atom of Ag in AgGaS₂ by 1.5 Å, and another search could end elsewhere.", "The crystals have begun to react or mix, and the values include that. These atoms have lost at least half of their shortest bonds to their own crystal, and are bonded to the other: 1 S of AgGaS₂ (from Ag to B)."]}, "run_times": ["structure search with the learned potential PET-MAD and D3 (170 atoms): 359 s on 16 vCPUs (AMD EPYC).", "r²SCAN+rVV10 potentials and edges of a bulk crystal in our DFT code (8 atoms): 6 s on 16 vCPUs (AMD EPYC).", "HSE06 band edges of a bulk crystal in our DFT code (8 atoms): 11 s on 16 vCPUs (AMD EPYC).", "r²SCAN+rVV10 relaxation of a slab in our DFT code, 5 runs (80 to 170 atoms): 108 to 786 s each on 16 vCPUs (Intel Xeon).", "r²SCAN+rVV10 single point of a slab in our DFT code, 2 runs (170 atoms): 352 to 451 s each on 60 vCPUs (Intel Xeon).", "r²SCAN+rVV10 single point of a slab in our DFT code, 3 runs (80 to 90 atoms): 90 to 387 s each on 16 vCPUs (AMD EPYC, Intel Xeon)."]}